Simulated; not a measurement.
{"property": "binding of a point defect to a dislocation", "host": "Cu", "host_structure": "fcc", "dislocation": "1/2⟨110⟩ edge dislocation", "burgers_vector": "1/2⟨110⟩, 2.52 Å long", "line": "⟨112⟩", "glide_plane": "{111}", "defect": "Sb in place of Cu", "series": ["Substitutes for Cu, and its vacancy, at the 1/2⟨110⟩ edge dislocation in Cu, by defect", "Sb in place of Cu at the dislocations of Cu, by dislocation", "Substitutional Sb at the 1/2⟨110⟩ edge dislocation in fcc elements, by host"], "definition": "The defect's energy in the perfect crystal less that at its best place found at the core, each over the same cell without it, so that a positive value means attraction. The defect is defined by the atoms added and removed, and may take any shape.", "cell": "A periodic cell of 744 atoms, 8.7 Å long along the line, has two straight dislocations of opposite sign. Each lies 22 Å from the nearest other, and the cell was strained to cancel its mean normal stresses across the line, which leaves shear stresses of up to 0.7 GPa. Like dislocations repeat every 39 Å on a glide plane, which makes a split or spread core narrower than a lone one. One dislocation takes the defect.", "method": "Plane-wave PAW DFT in our DFT code, at 0 K, with no vibrations or spin–orbit coupling. Every run has a cutoff of 330 eV (the middle of its fade, and below the program's default for many elements), with our DFT code's larger frozen core for Cu, and Gaussian smearing of 0.25 eV. PBEsol relaxed the structures, at its own lattice. The values in r²SCAN and RPBE are single points on those, scaled to each one's own volume. Each supercell's energy follows our DFT code's search for lower electronic states, magnetic ones included. The reference is a perfect supercell of 288 atoms with the same length along the line. Forces are under 0.02 eV/Å, with the atoms over 10 Å across the line from the defect held, on a 1×1×2 k-mesh that is shifted by a quarter step. Half-shifted meshes of 2×2×7 and 3×3×7 in the two cells, run from the same moments with no new search, change PBEsol's binding by +0.08 eV, which is added to each method's value. They also decide between places within 0.08 eV.", "search": "At the core the learned potential PET-MAD made 47 relaxations, from unlike sites and from random leaps. DFT relaxed 6 structures: the lowest of those and some sites picked for their strain or bonding. The perfect crystal was searched likewise, with 1 in DFT.", "known_errors": "This kind of calculation narrowly missed its check against measurements. r²SCAN gave 9 of 13 bindings within a factor of 1.5 (median error 18%), while H in Al, N in Fe, O in Ta and Ag in Al were 36 to 70% too weak. Differences between like cases had 13 of 16 signs right, but a median error of 53%, where 50% was allowed. That covers only the hosts Al, Fe, Ni, Cu, Ag, Ta and W. In a test with embedded-atom potentials, this cell bound a vacancy 16% more strongly in Al and 26% more strongly in Cu than a cell over twice as wide. In 5 DFT repeats, a line at least half as long again changed the binding by 0.015 eV (3%) on average. In 11 random cases, a search twice as wide and from another seed changed none by over 0.03 eV (3%). On nine bindings in Al, Cu, Mo and W, eight of them in smaller cells, r²SCAN in VASP differed by 0.012 eV (2%) on average, and by at most 0.035 eV (9%). On 27 in Al, Nb and Ta it differed by 0.029 eV (4%) on average, and most for Fe, whose moments differed too: by 0.12 eV (14%) in Ta, and by 0.23 eV in Nb, where our DFT code found no binding. In 58 tests of r²SCAN, PBEsol and RPBE on small cells, these settings gave forces within 0.5% of those at 600 eV with the default cores.", "binding_energy_eV": {"PBEsol": 0.49, "r²SCAN": 0.48, "RPBE": 0.4}, "agreement": "All find attraction. They span 0.09 eV, or 20% of their mean size.", "by_place": {"about": "PBEsol's binding at each unlike place that it relaxed, on the relaxations' mesh, plus the finer meshes' change of the best place's binding. So the other rows can be 0.1 eV off.", "columns": ["x from the core's middle (Å)", "y", "the clean site's volume (% over the crystal's)", "nearest atoms", "binding (eV)"], "rows": [[-4.0, 1.3, 5.8, "13 Cu at 2.56–3.08 Å", 0.49], [4.1, 1.3, 5.9, "13 Cu at 2.56–3.06 Å", 0.48], [-5.3, 1.3, 5.8, "13 Cu at 2.56–2.98 Å", 0.47], [15.9, -0.4, 0.0, "12 Cu at 2.60–2.62 Å", -0.02, "between the dislocations"], [4.8, -0.7, -2.5, "12 Cu at 2.50–3.10 Å", -0.15], [-4.8, -2.9, -2.6, "12 Cu at 2.53–2.66 Å", -0.3]]}, "structures_in_PBEsol": {"about": "Of the main states. Atoms are given in Å from the guest, with z along the line, and at the core y normal to {111}. The crystal's nearest neighbours are 2.52 Å apart. A Löwdin charge depends on its basis, and suits only a comparison of the two places.", "clean_core": {"atoms_unlike_the_crystal's_by_common_neighbour_analysis_in_4.36_ang_of_line": {"bcc": 2, "hcp": 10, "other": 8}}, "at_the_core": {"ang_from_the_core's_middle": 4.2, "side": "away from the extra half-plane (stretched)", "clean_site's_Voronoi_volume_percent_over_the_crystal's": 5.8, "nearest_atoms": "13 Cu at 2.56–3.08 Å", "ang_off_its_site": 0.02, "host_atoms_that_moved_over_0.3_bonds": 0, "Lowdin_charge_e": -0.72, "moment_added_to_the_cell_muB": 0.0, "atoms": ["Sb 0.00 0.00 0.00", "Cu 0.42 -2.21 -1.21", "Cu -1.40 2.10 0.57", "Cu -0.81 -2.20 1.11", "Cu 1.46 2.05 0.63", "Cu -1.46 0.00 2.17", "Cu 1.41 -0.03 -2.23", "Cu 0.01 2.04 -1.68", "Cu 1.46 -0.02 2.29", "Cu -1.49 0.01 -2.33", "Cu 2.80 -0.02 0.05", "Cu -2.83 0.06 -0.13", "Cu 1.62 -2.14 0.96", "Cu -1.99 -2.10 -1.05", "Cu 0.02 2.00 2.75", "Cu 2.72 1.99 -1.59", "Cu 2.82 -2.10 -1.28", "Cu -2.66 2.10 -1.66"]}, "in_the_perfect_crystal": {"nearest_atoms": "12 Cu at 2.61–2.62 Å", "ang_off_its_site": 0.0, "host_atoms_that_moved_over_0.3_bonds": 0, "Lowdin_charge_e": -0.72, "moment_added_to_the_cell_muB": 0.0, "atoms": ["Sb 0.00 0.00 0.00", "Cu -1.31 0.00 -2.25", "Cu 1.31 0.00 2.25", "Cu 1.31 0.00 -2.25", "Cu -1.31 0.00 2.25", "Cu -1.31 -2.14 -0.74", "Cu 1.31 2.14 0.74", "Cu 1.31 -2.14 -0.74", "Cu -1.31 2.14 0.74", "Cu 0.00 -2.13 1.52", "Cu 0.00 2.13 -1.51", "Cu -2.62 0.00 0.00", "Cu 2.62 0.00 0.00", "Cu 0.00 -2.08 -2.90", "Cu 0.00 2.08 2.90", "Cu 2.54 -2.07 1.47", "Cu -2.54 2.07 -1.47", "Cu -2.54 -2.07 1.47", "Cu 2.54 2.07 -1.47"]}}, "run_times": ["PBEsol relaxation of the host alone in the dipole's cell, with a search for lower electronic states, in our DFT code (744 atoms): 177 s on one H200.", "a search of a defect's sites and shapes, with the learned potential PET-MAD, 2 runs (288 to 744 atoms): 174 to 244 s each on 16 vCPUs (AMD EPYC).", "PBEsol relaxation of the defect in the dipole's cell, with a search for lower electronic states, in our DFT code, 6 runs (744 atoms): 158 to 162 s each on one H200.", "PBEsol single point of the host alone in the dipole's cell, on a finer mesh, in our DFT code (744 atoms): 81 s on one H200.", "PBEsol single point of the defect in the dipole's cell, on a finer mesh, in our DFT code (744 atoms): 111 s on one H100.", "PBEsol single point of the defect in the dipole's cell, on a finer mesh, in our DFT code, 2 runs (744 atoms): 85 s each on one H200.", "r²SCAN single point of the defect in the dipole's cell, with a search for lower electronic states, in our DFT code (744 atoms): 256 s on one H200.", "r²SCAN single point of the host alone in the dipole's cell, with a search for lower electronic states, in our DFT code (744 atoms): 252 s on one H200.", "RPBE single point of the defect in the dipole's cell, with a search for lower electronic states, in our DFT code (744 atoms): 155 s on one H200.", "RPBE single point of the host alone in the dipole's cell, with a search for lower electronic states, in our DFT code (744 atoms): 149 s on one H200.", "PBEsol relaxation of the host alone in the perfect supercell, with a search for lower electronic states, in our DFT code (288 atoms): 675 s on 16 vCPUs (AMD EPYC).", "PBEsol relaxation of the defect in the perfect supercell, with a search for lower electronic states, in our DFT code (288 atoms): 811 s on 16 vCPUs (AMD EPYC).", "PBEsol single point of the host alone in the perfect supercell, on a finer mesh, in our DFT code (288 atoms): 26 s on one H200.", "PBEsol single point of the defect in the perfect supercell, on a finer mesh, in our DFT code (288 atoms): 27 s on one H100.", "r²SCAN single point of the defect in the perfect supercell, with a search for lower electronic states, in our DFT code (288 atoms): 1,876 s on 16 vCPUs (AMD EPYC).", "r²SCAN single point of the host alone in the perfect supercell, with a search for lower electronic states, in our DFT code (288 atoms): 1,146 s on 16 vCPUs (AMD EPYC).", "RPBE single point of the defect in the perfect supercell, with a search for lower electronic states, in our DFT code (288 atoms): 997 s on 16 vCPUs (AMD EPYC).", "RPBE single point of the host alone in the perfect supercell, with a search for lower electronic states, in our DFT code (288 atoms): 707 s on 16 vCPUs (AMD EPYC)."]}